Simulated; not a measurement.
{"material": "amorphous Sb₂₂Ge₁₂S₄₄.₂Se₂₁.₈", "family": "chalcogenide glasses", "design": {"Ge": 12, "As": 0, "Sb": 22, "Si": 0, "Ga": 0, "chalcogens": {"S": 67, "Se": 33}}, "nominal_atomic_percent": {"Sb": 22, "Ge": 12, "S": 44.22, "Se": 21.78}, "method": "One small cell of this glass. Two learned potentials were used, both NEPs fitted to r²SCAN-D3. The second is the first, fitted further with 1,739 structures of Sb with S, Se or Te. The second quenched this cell from the melt, at the density of its own larger glasses. The first's quench, which is also among the runs, only gave the glass's own record its density. r²SCAN-D3 in the DFT code relaxed the atoms without spin, with the volume held, and HSE06 was run on the result. A gap lies between a cell's highest filled and lowest empty levels at Γ. The gap without tail states leaves about four orbitals per hundred atoms out of each band. The formation energy is from the elements' crystals, with no correction. The quench is many orders of magnitude faster than any real melt's, and the glass has no hydrogen or pores, so a deposited film may be denser or lighter. This composition may crystallise or unmix when it is really melted. The potentials' structures are approximate, which can leave the gaps a little too narrow, and the second's haven't been compared with measurements.", "check_against_measurements": "None of these values has been checked against measurements.", "atoms_in_the_cell": {"Ge": 10, "S": 36, "Sb": 18, "Se": 18}, "shows_crystalline_order": false, "formation_energy_ev_per_atom": -0.204, "r2scan_gap_ev": null, "r2scan_gap_without_tail_states_ev": 2.131, "hse06_gap_ev": null, "hse06_gap_without_tail_states_ev": 2.69, "relaxation": {"converged": true, "largest_force_left_ev_per_angstrom": 0.05}, "structure_from_the_learned_potential": {"cubic_cell_side_angstrom": 13.469, "positions_angstrom": {"Ge": [[8.592, 4.934, 10.098], [1.222, 6.467, 13.29], [3.652, 12.912, 5.628], [3.105, 3.8, 12.085], [13.425, 8.92, 11.125], [12.484, 9.884, 8.064], [4.509, 1.752, 0.974], [8.372, 6.52, 0.058], [1.964, 1.861, 10.277], [11.569, 13.456, 2.941]], "S": [[5.138, 9.975, 12.539], [12.759, 7.17, 12.353], [8.591, 8.276, 12.174], [6.583, 13.411, 8.278], [1.361, 2.404, 12.377], [9.388, 5.309, 3.94], [4.089, 11.336, 2.23], [4.019, 11.24, 7.052], [11.938, 11.24, 2.926], [10.326, 12.33, 12.906], [0.571, 2.794, 8.823], [5.459, 8.961, 9.218], [8.08, 10.942, 10.531], [1.826, 12.276, 4.522], [7.552, 0.81, 11.486], [12.039, 8.164, 6.761], [4.529, 3.89, 0.298], [1.345, 8.188, 9.525], [12.499, 1.197, 1.288], [6.456, 6.616, 1.174], [1.005, 3.662, 4.817], [3.135, 1.597, 2.702], [8.801, 3.057, 8.933], [6.697, 5.927, 9.514], [5.736, 5.83, 4.554], [3.95, 2.87, 10.228], [8.412, 10.072, 1.684], [2.51, 5.884, 11.538], [8.673, 3.974, 2.59], [1.259, 9.912, 8.375], [12.34, 0.973, 4.759], [11.53, 3.792, 6.652], [7.845, 7.814, 6.562], [11.231, 1.768, 11.449], [2.086, 7.17, 5.879], [12.065, 11.786, 6.951]], "Sb": [[7.327, 7.378, 3.37], [12.09, 3.39, 4.297], [5.614, 11.073, 10.39], [1.698, 5.663, 3.578], [9.4, 1.201, 13.041], [9.623, 10.923, 3.787], [2.183, 12.875, 2.098], [7.973, 8.013, 9.035], [5.373, 7.69, 6.146], [0.365, 8.668, 5.082], [6.781, 2.974, 3.848], [10.257, 9.199, 0.315], [0.92, 0.736, 7.518], [8.677, 13.136, 9.564], [6.468, 11.573, 6.614], [5.707, 11.889, 0.483], [9.112, 4.201, 6.659], [12.494, 13.434, 12.566]], "Se": [[0.703, 4.657, 1.205], [2.42, 8.122, 1.048], [4.047, 0.118, 12.794], [8.619, 4.397, 12.443], [5.8, 13.121, 4.623], [9.221, 13.379, 3.028], [1.905, 13.072, 9.701], [10.219, 6.396, 9.309], [0.78, 9.787, 0.972], [10.24, 6.873, 1.475], [11.466, 9.897, 10.178], [8.438, 1.943, 5.539], [5.533, 9.226, 4.065], [6.73, 1.373, 1.73], [1.164, 10.623, 12.272], [9.883, 11.747, 6.65], [3.278, 1.47, 6.76], [12.844, 6.859, 3.505]]}}, "structure_relaxed_by_dft": {"cubic_cell_side_angstrom": 13.469, "positions_angstrom": {"Ge": [[8.125, 4.685, 9.931], [1.417, 6.418, 13.366], [3.99, 13.096, 5.598], [3.205, 3.95, 11.895], [0.012, 8.875, 11.21], [12.512, 9.972, 8.075], [4.585, 1.737, 0.82], [7.858, 6.033, 13.323], [2.043, 2.303, 9.831], [11.576, 13.354, 3.107]], "S": [[4.743, 10.012, 12.407], [12.962, 7.119, 12.428], [7.568, 7.929, 12.215], [6.956, 13.109, 8.383], [1.28, 2.829, 11.87], [9.15, 6.152, 3.984], [4.117, 11.132, 2.329], [4.14, 11.404, 7.027], [12.546, 11.381, 3.612], [10.615, 12.479, 12.652], [1.162, 3.598, 8.27], [5.736, 9.451, 8.851], [7.931, 10.975, 11.129], [2.02, 12.534, 4.675], [7.806, 0.988, 11.304], [12.042, 8.379, 6.629], [4.35, 3.862, 0.285], [1.445, 8.312, 9.574], [12.555, 1.146, 1.567], [6.242, 5.894, 1.429], [0.999, 3.437, 4.536], [3.297, 1.535, 2.621], [8.268, 3.011, 8.498], [6.456, 6.119, 9.491], [5.697, 5.485, 4.728], [4.184, 2.98, 10.166], [7.869, 9.274, 2.126], [2.906, 6.129, 11.677], [8.928, 4.339, 3.168], [1.261, 10.057, 8.486], [11.776, 1.121, 4.94], [11.619, 4.077, 6.615], [7.83, 7.856, 6.649], [11.379, 2.211, 11.708], [2.186, 6.766, 6.059], [12.107, 12.028, 7.304]], "Sb": [[6.927, 7.218, 3.32], [12.045, 3.49, 4.243], [5.565, 11.326, 10.491], [1.79, 5.608, 3.539], [9.536, 1.25, 13.011], [10.328, 10.52, 4.196], [2.291, 12.76, 2.23], [8.044, 7.986, 9.096], [5.312, 7.214, 6.408], [0.772, 8.552, 5.35], [5.968, 2.195, 4.005], [9.347, 8.839, 0.195], [1.226, 1.598, 6.869], [8.937, 12.824, 9.875], [6.565, 11.092, 7.008], [5.608, 11.684, 0.495], [9.281, 4.737, 6.943], [12.673, 0.335, 12.599]], "Se": [[0.741, 4.592, 1.145], [2.54, 8.153, 1.132], [4.027, 0.027, 12.798], [7.695, 3.973, 12.169], [6.105, 13.095, 4.524], [9.368, 12.514, 2.796], [1.592, 0.136, 9.147], [10.072, 5.912, 9.323], [0.738, 9.643, 1.162], [10.055, 6.365, 0.593], [11.454, 9.581, 10.164], [8.528, 2.703, 4.684], [5.329, 8.924, 4.418], [6.819, 1.646, 1.578], [0.886, 10.687, 12.536], [10.055, 11.767, 6.566], [3.841, 1.77, 6.557], [13.09, 7.012, 3.573]]}}, "notes_on_the_results": {"why_null": "Values of r2scan_gap_ev and hse06_gap_ev that aren't known to be sound are left out."}, "run_times": ["the first learned potential's quench at 0.5 K/ps in LAMMPS, 4 melts to a run, 4 runs (400 atoms): 6,940 to 8,044 s each on 4 vCPUs (AMD EPYC).", "the second learned potential's quench at 0.5 K/ps in LAMMPS, 16 melts to a run: 8,732 s on 16 vCPUs (AMD EPYC).", "the second learned potential's quench of small cells in LAMMPS, 6 cells to a run: 137 s on 8 vCPUs (AMD EPYC).", "r²SCAN-D3 relaxation of the atoms in the DFT code, 6 cells to a run: 242 s on 16 vCPUs (AMD EPYC).", "HSE06 single point, 6 cells to a run: 238 s on 16 vCPUs (Intel Xeon).", "r²SCAN-D3 single point, 6 cells to a run: 70 s on 16 vCPUs (AMD EPYC)."]}